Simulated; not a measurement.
{"reaction": "GaF3 + CH3C(O)OH → Ga(CH3C(O)O)F2 + HF", "what": "Protolysis in the gas: the CH3C(O)O of CH3C(O)OH takes the place of F on Ga, and that leaves with its H.", "abbreviations": {"CH3C(O)O": "acetate"}, "about": "One reaction of two uncharged molecules in the gas. The first is a precursor for atomic layer or chemical vapour deposition, a fragment of one or the product of its earlier exchanges, and the other a co-reactant, etchant, by-product or radical that it may meet. Such reactions run where doses overlap, and are only analogues of those on a surface. The reaction was listed by rule, so the same pair may react faster in another way, and its molecules may never have been made. Each is taken as a monomer, though some, such as BH3 and many of Al's, dimerise. Formulas show which atoms are joined, and no multiple bonds.", "method": {"program": "PySCF 2.15.1, in Gaussian basis sets with density fitting. Elements beyond Kr have scalar-relativistic core potentials, and lighter ones no relativity.", "search": "The learned potential OrbMol-v2 searched each molecule's shapes, conformers and spins. It sought the path from random guesses with the bonds half made, and by drawing the free molecules together, and followed each saddle down on both sides. Isomers of one complex are taken to interconvert freely.", "structures": "The lowest few forms of each molecule and the lowest path's saddles were relaxed in ωB97X-D3(BJ), in def2-TZVP with def2-SVP on C and H. So were that path's intermediates, and the reactants' complex and the deepest one where the potential binds them by over 34 kJ/mol, in one whole spin. That functional also gave the harmonic vibrations (by finite differences), the dipoles, the Mayer bond orders and the Hirshfeld charges, whose free atoms are spherical, spin-restricted Hartree–Fock ones.", "energies": "Single points on those structures in def2-TZVPD, with no counterpoise correction. ωB97M-V is the main method, and each molecule has the spin that is lowest in it. Open shells are unrestricted, and so is a singlet saddle, pair's complex or molecule with a partly filled d shell, where ωB97X-D3(BJ) finds that lower. Those states were tested for stability only in that functional, from which the others start. The d⁰ molecules of Cr, Ru and Os were tested too, unless a doubt says otherwise, but are taken as open shells only where all four functionals prefer that by 8 kJ/mol or more, since exact exchange favours it. Other singlet molecules are restricted and untested. r²SCAN has no exact exchange, and usually puts barriers too low. Spin–orbit coupling is left out, but for the levels of free O, OH and halogen atoms, which are from separate first-order PBE0 runs in our DFT code.", "CCSD(T)": "On restricted Hartree–Fock orbitals with a frozen core, in def2-TZVPP, plus MP2's change on going to def2-QZVPP. It isn't extrapolated to a complete basis. Transition metals' outer s and p shells, and the d shells of Ga to Br and In to I, are correlated in these valence bases with no counterpoise correction, which overbinds their saddles and complexes (by up to 26 kJ/mol, or 39%, in a few tests in MP2).", "thermal_terms": "Ideal gases at 1 bar, of rigid rotors with unscaled harmonic vibrations, each in one conformer. The entropy of modes under about 100 cm⁻¹ is damped by Grimme's formula. All the methods share these terms.", "rates": "Transition-state theory from the free reactants over each saddle, with Eckart's tunnelling. That is in series with their meeting, as hard spheres 5 Å across, and with the products' parting, by detailed balance with such a meeting (or for a single product, with its falling apart at kT/h). They're forward rates, in the limit of high pressure, with any complex in a steady state. An error of 10 kJ/mol changes one eightfold at 300 °C. The shared entropies' error can be tenfold too, and isn't in the spread."}, "known_errors": ["Against measurements on small molecules, ωB97M-V missed three of our five marks. Its reaction enthalpies are off by 7 kJ/mol on average (8%) in 27 cases with no transition metal, which passed, and by 20 (24%) in 14 with one, which missed. Its 16 rates of abstraction are off threefold on average, which passed. Its 12 other rates are off twentyfold, and their changes between like cases by 106%, which missed. The worst are its only two of transition metals: Ti(NMe2)4 with NH3 is ten million times too slow, for no known reason, and Fe(CO)4 with H2, which changes spin, 20,000 times too fast. Its 20 activation energies are off by 7 kJ/mol (42%), which missed. In that order CCSD(T), which lacks that Ti case, is off by 6%, 16%, elevenfold, eightfold and 21%. Four more cases have no calculated rate. Nearly all the rates are of silanes and germanes, and none is of Mo, W, Ru, Rh or Ir, nor of an exchange between centres, a silylation, an addition to an oxo or a transfer of O.", "In 47 random cases with a rate, most of them small, a separate search from other random starts gave one over ten times higher in 1 (2%), by 300,000 times, and over ten times lower in 2.", "DFT refines only the potential's lowest saddle for a stage, unless that fails. "], "molecules": {"GaF3": {"spin": "singlet", "reacting_bonds": ["Ga–F 1.73 Å, order 1.06"], "charges_e": ["Ga +0.83"], "dipole_D": 0.02, "symmetry_number": 6}, "CH3C(O)OH": {"spin": "singlet", "reacting_bonds": ["H–O 0.97 Å, order 0.95"], "dipole_D": 1.77, "symmetry_number": 1}, "Ga(CH3C(O)O)F2": {"spin": "singlet", "reacting_bonds": ["Ga–O 1.96 Å, order 0.61; summed over that group's 2 donor atoms, 1.23"], "charges_e": ["Ga +0.71"], "dipole_D": 4.73, "symmetry_number": 2}, "HF": {"spin": "singlet", "reacting_bonds": ["H–F 0.93 Å, order 0.97"], "dipole_D": 1.9, "symmetry_number": 1}}, "reaction_enthalpy_at_298_K_kJ_mol": {"ωB97M-V": -60.5, "PW6B95-D3(BJ)": -60.4, "PBE0-D3(BJ)": -59.9, "r²SCAN-D4": -61.3, "CCSD(T)": -67.5, "range": "7.6 kJ/mol, 12% of their mean size", "signs": "agree"}, "of_which_zero_point_kJ_mol": -6.3, "reaction_entropy_at_298_K_J_mol_K": -29.7, "ωB97M-V_reaction_free_energy_at_1_bar_kJ_mol": {"100 °C": -49.2, "200 °C": -46.1, "300 °C": -43.2, "400 °C": -40.3}, "paths": [{"whole_spin": "singlet", "tries": 64, "path": "The lowest found. A lower one may exist.", "stages": [{"saddle_between": "the reactants' complex and the products' complex, by descents in DFT", "imaginary_mode_cm-1": "189i", "enthalpy_over_the_free_reactants_at_298_K_kJ_mol": {"ωB97M-V": -72.4, "PW6B95-D3(BJ)": -68.0, "PBE0-D3(BJ)": -68.9, "r²SCAN-D4": -78.3, "CCSD(T)": -74.4, "range": "10.3 kJ/mol, 14% of their mean size", "signs": "agree"}, "of_which_zero_point_kJ_mol": -0.1, "entropy_at_298_K_J_mol_K": -158.4, "parting": ["Ga–F 2.14 Å, order 0.31", "H–O 1.70 Å, order 0.06"], "forming": ["Ga–O 1.91 Å, order 0.70; summed over that group's 2 donor atoms, 0.96", "H–F 0.96 Å, order 0.87"], "charge_on_the_first_reactants_atoms_e": -0.06, "structure_Å": "Ga 0.00 0.00 0.00; F -1.67 -1.17 -0.67; F -0.54 1.39 -0.89; F 1.20 -1.13 -0.55; C -0.44 -0.28 3.92; H 0.47 -0.82 4.26; H -0.38 0.75 4.30; H -1.33 -0.80 4.30; C -0.43 -0.28 2.42; O 0.36 0.53 1.80; O -1.15 -1.05 1.74; H -1.84 -1.43 0.24"}], "lowest_complexes_found": [{"what": "the reactants' complex", "enthalpy_over_the_free_reactants_at_298_K_kJ_mol": {"ωB97M-V": -156.6, "PW6B95-D3(BJ)": -151.1, "PBE0-D3(BJ)": -156.7, "r²SCAN-D4": -164.2, "range": "13.1 kJ/mol, 8% of their mean size", "signs": "agree"}, "entropy_at_298_K_J_mol_K": -164.0, "parting": ["Ga–F 1.82 Å, order 0.76", "H–O 1.02 Å, order 0.84"], "forming": ["Ga–O 1.95 Å, order 0.56", "H–F 1.51 Å, order 0.16"], "charge_on_the_first_reactants_atoms_e": -0.23}]}], "rates": {"°C": [100, 200, 300, 400], "log10_rate_constant_cm3_per_molecule_and_s": {"ωB97M-V": [-9.5, -9.4, -9.4, -9.4], "PW6B95-D3(BJ)": [-9.5, -9.4, -9.4, -9.5], "PBE0-D3(BJ)": [-9.5, -9.4, -9.4, -9.5], "r²SCAN-D4": [-9.5, -9.4, -9.4, -9.4], "CCSD(T)": [-9.5, -9.4, -9.4, -9.4], "range": [0.0, 0.0, 0.0, 0.1]}, "ωB97M-V_log10_chance_per_collision": [0.0, 0.0, 0.0, -0.1], "ωB97M-V_limited_at_300_°C_by": "the reactants' meeting, so this is only a ceiling, and the need to line up can make the real rate far lower", "ωB97M-V_tunnelling_factor_at_the_highest_saddle": [1.0, 1.0, 1.0, 1.0]}, "doubts": ["Some of these results are doubtful; see the notes after them."], "notes_on_the_results": {"doubts": ["Its highest saddle lies below the free reactants in electronic energy, where transition-state theory overstates the rate. No barrier was sought on the way into the complex before it."]}, "run_times": ["search over shapes, conformers and spins, with the learned potential OrbMol-v2, 4 runs (2 to 10 atoms): 12 to 30 s each on 4 vCPUs (AMD EPYC, Intel Xeon).", "ωB97X-D3(BJ) relaxations and vibrations, and single points in four functionals, in PySCF, 3 runs (2 to 8 atoms): 10 to 142 s each on 4 vCPUs (AMD EPYC, Intel Xeon).", "ωB97X-D3(BJ) relaxations and vibrations, and single points in four functionals, in PySCF (10 atoms): 302 s on 8 vCPUs (AMD EPYC).", "search for a reaction's path, with the learned potential OrbMol-v2 (12 atoms): 419 s on 16 vCPUs (AMD EPYC).", "ωB97X-D3(BJ) saddle search and vibrations, and single points in four functionals, in PySCF (12 atoms): 1,485 s on 8 vCPUs (Intel Xeon).", "ωB97X-D3(BJ) relaxation of a complex, its vibrations, and single points in four functionals, in PySCF (12 atoms): 713 s on 8 vCPUs (Intel Xeon).", "CCSD(T) in a triple-zeta basis, and MP2 in that and a quadruple-zeta one, in PySCF, 2 runs (10 to 12 atoms): 1,093 to 2,263 s each on 16 vCPUs (AMD EPYC).", "CCSD(T) in a triple-zeta basis, and MP2 in that and a quadruple-zeta one, in PySCF, 2 runs (2 to 4 atoms): 4 to 91 s each on 4 vCPUs (AMD EPYC, Intel Xeon).", "CCSD(T) in a triple-zeta basis, and MP2 in that and a quadruple-zeta one, in PySCF (8 atoms): 94 s on 8 vCPUs (AMD EPYC)."]}